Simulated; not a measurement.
{"formula": "Mn5NiRh4", "space_group": "P4/mmm", "property": "orbital make-up of the electronic states", "method": {"name": "r²SCAN, with Löwdin's projections of the states", "program": "our DFT code", "known_error": "In our tests on 61 crystals, our DFT code and VASP agreed within 0.05 eV on a centre and 1 point on a share nine times in ten, but another choice of orbitals often changes a share by 10 to 60% of itself, and typically moves a centre by 0.1 eV, or by 0.3 for an early metal's d and 0.7 for a metal's p."}, "notes": ["Our DFT code projects the states on free atoms' orbitals, made orthogonal by Löwdin's method, and our own script averages over energy, so counts and shares are approximate.", "A shell's centre is the mean energy of the middle 80% of its filled states, over all its element's atoms, and its marks are the means around their 10% and 90% points. Its count includes its share of the bonds, so a formally empty shell has one too.", "Energies are from the Fermi level, and states are counted down to −12 eV. A shell may have gaps between its marks, so its centre is a mean and needn't be a level. Weight in a distant band can pull a mark far out, and the centre too.", "Densities of states are of both spins, and are converged to about 5%, except beside narrow peaks and in dips. Those at the Fermi level are averaged over about 0.1 eV, so beside a steep edge they take in its tail.", "The rest of the states lies in shells that aren't named, such as most elements' outer s, or in no orbital, as between the atoms. Most metals' empty p shells aren't projected on, so their neighbours' counts and shares take in part of that weight.", "The remaining notes are on the crystal's structure and ground state.", "r²SCAN can give a metal moments that are too large, or that the real one lacks, and can choose the wrong order.", "r²SCAN's large moments on Mn made several metals' volumes over 5% too large in our tests."], "values": {"filled_shells": {"Mn 3d": {"electrons_per_atom": 5.5, "centre_eV": -2.61, "lower_mark_eV": -4.5, "upper_mark_eV": -0.9}, "Ni 3d": {"electrons_per_atom": 8.8, "centre_eV": -2.53, "lower_mark_eV": -4.1, "upper_mark_eV": -1.5}, "Rh 4d": {"electrons_per_atom": 8.4, "centre_eV": -2.58, "lower_mark_eV": -4.6, "upper_mark_eV": -0.8}}, "states_at_the_fermi_level_per_eV_per_atom": 0.65, "mean_states_per_eV_per_atom_in_ranges_from_the_fermi_level": {"−1.5 to 0 eV": 1.2, "−0.3 to 0 eV": 0.82, "0 to 0.3 eV": 0.57, "0 to 1.5 eV": 0.4}, "shares_at_the_fermi_level_percent": {"Rh 4d": 48, "Mn 3d": 34, "Ni 3d": 2, "the rest": 15}, "states_at_the_fermi_level_per_eV_per_atom_of_its_element": {"Mn 3d": 0.45, "Ni 3d": 0.16, "Rh 4d": 0.79}}, "structure": {"cell": {"a": 3.01, "c": 15.001}, "sites": [["Mn", "1a", 0, 0, 0], ["Mn", "2g", 0, 0, 0.2023], ["Mn", "2g", 0, 0, 0.4045], ["Ni", "1d", 0.5, 0.5, 0.5], ["Rh", "2h", 0.5, 0.5, 0.101], ["Rh", "2h", 0.5, 0.5, 0.3035]], "relaxed_in": "r²SCAN", "starting_structure": "a guess, made by putting other elements into another crystal's structure, and relaxing or resizing it with learned potentials"}, "ground_state": {"method": "r²SCAN", "program": "our DFT code", "energy_above_hull_meV_per_atom": 8, "magnetic_order": "ferromagnetic"}, "notes_on_the_results": {"notes": ["Within 1.5 eV of the Fermi level the density of states, per eV and atom and averaged over about 0.1 eV, is highest (2.34) at the lower end of that range. Within 1.5 eV of the Fermi level it is lowest (0.21) at +0.75 eV."]}, "run_times": {"this_property": ["Our DFT code, r²SCAN single point with density of states (10 atoms, 432 k-points, 2,420-point k-mesh for the density of states, spin-polarised): 73 s on 16 vCPUs (Intel Xeon)."]}}